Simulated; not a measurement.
{"material": "P4/nmm ZrSiS(001) on Fm-3m CaS(100)", "family": "metals on semiconductors and insulators", "design": {"substrate": "CaS", "film": "ZrSiS", "fit": 1}, "method": "One abrupt interface between two stoichiometric slabs in vacuum, at 0 K, with the film strained to the substrate. Indices are on the axes of each space group's standard setting. Each crystal was relaxed beforehand in r²SCAN+rVV10 in VASP. The learned potential PET-MAD ranked its faces and endings, and with D3 chose the arrangement, and but for magnetic metals and some other magnets set the film's thinning and inner displacements and each slab's far face, which DFT holds as they are. r²SCAN+rVV10 in our DFT code (PAW, 480 eV, dipole correction) relaxed up to 6 Å on each side of the interface, and the same atoms of each slab alone, for up to three pairs of endings. The values are those of the pair with the highest work of separation less the cost of its two cuts, which is the potential's less what the bare slabs gain in DFT. Band edges are those of the unstrained bulk crystals in HSE06, plus any spin–orbit shift from r²SCAN in VASP, lined up by the atoms' potentials in each slab's middle, and followed to the interface along any field there.", "check_against_measurements": {"summary": "The barriers were compared with published measurements on 249 pairs, whatever face was measured and with a pair's two barriers related by its measured gap, and were 0.45 eV off for electrons and 0.53 for holes (root mean square), with the largest misses on wide gaps. Their differences between two substrates under one metal beat predicting none, though for electrons only narrowly without the gaps of over 5 eV, but those between two metals on one substrate didn't: they were 0.44 eV off against 0.38, though 70% of those measured at 0.2 eV or more had the right sign. The works were compared with those of 62 pairs, mostly from liquid drops on ceramics or glass and then raised by 28% (the median by which the solid metals' calculated surface energies exceed their liquids' measured surface tensions), and were 0.76 J/m² too high on average, most of all on nitrides, SiC and diamond, and their differences were worse than predicting none (1.04 against 0.54 J/m²). The dipole is unchecked. Where two metals' barriers were calculated to differ by 0.65 eV or more, the measured difference was typically a third of that, so a ranking of metals is the calculation's, and may not hold in real contacts. The 25 electron barriers that were calculated at 0.6 eV or less, with 1.5 eV or more for holes, were 0.5 eV too low on average. About a fifth of the library was added after this comparison: most of its magnets, ordered alloys and semimetals, every crystal of over 24 atoms, and those with Pr, Nd or a noble gas. Eleven electron barriers with those metals, seven of them Cr's, were then 0.77 eV off, or 0.43 without Cr on BN, which was 2.2 eV too low. Three more were stopped unfinished.", "properties": {"electron barrier": {"bar": "missed, with an error in a change of substrate of 0.63 eV, against a bar of 0.40 and 1.31 for predicting no change", "least_change_taken_as_resolved": "0.65 eV"}, "hole barrier": {"bar": "missed, with an error in a change of substrate of 0.80 eV, against a bar of 0.40 and 1.71 for predicting no change", "least_change_taken_as_resolved": "0.8 eV"}}, "failed": {"a barrier's change between two metals on one substrate": "an error of 0.44 eV, against a bar of 0.40 and 0.38 for predicting no change", "work of separation": "an error in a change of 1.04 J/m², against a bar of 0.45 and 0.54 for predicting no change"}}, "known_limit": "Against measurements of liquid metals on crystals with a gap, this method's works of separation did worse than predicting no change. They are those of ideal, clean faces, and can be many times the measured ones, above all on diamond, SiC and nitrides. Our DFT code often warns that a k-mesh, which is shifted off Γ, lacks the crystal's symmetry. For 107 bulk crystals with that warning, the HSE06 gaps were within 0.1 eV of VASP's. Its effect on the slabs is untested.", "warnings": ["Nothing tests how far the two crystals would react in time, or whether this interface could be grown. Other faces, endings or oxygen contents can give very different values."], "caution": "Some of these results are doubtful; see the notes after them.", "substrate": {"formula": "CaS", "space_group": "Fm-3m", "lattice_lengths_A": [5.684, 5.684, 5.684], "face": "(100)", "cells_in_the_ending": 1, "outer_planes_before_relaxing": "CaS, CaS at 2.8 Å", "on_the_relaxed_bare_face": "each element's outermost atom lies at a depth of 0.0 Å for S and 0.1 Å for Ca", "hse06_gap_eV": 3.4, "r2scan_rvv10_gap_without_spin_orbit_coupling_eV": 2.75, "spin_orbit_coupling_included": false, "bare_ionisation_energy_eV": 5.45, "bare_electron_affinity_eV": 2.06}, "film": {"formula": "ZrSiS", "space_group": "P4/nmm", "lattice_lengths_A": [3.544, 3.544, 8.116], "face": "(001)", "cells_in_the_ending": 1, "outer_planes_before_relaxing": "S, Zr at 0.9 Å", "on_the_relaxed_bare_face": "each element's outermost atom lies at a depth of 0.0 Å for S, 1.0 Å for Zr and 3.1 Å for Si", "note": "The lattice lengths are the unstrained crystal's, and the bare levels the strained film's.", "bare_work_function_eV": 4.88}, "fit": "5 cells of ZrSiS(001) on 4 of CaS(100), with [2-10] along [011], in 64.6 Å² and 116 atoms; the film is strained by +1.4% and +1.4% in the plane and −0.8% along its normal", "values": {"electron_barrier_eV": 2.64, "hole_barrier_eV": 0.76, "work_of_separation_J_per_m2": 0.34, "shortest_distance_across_A": 3.08, "interface_dipole_eV": 0.18}, "standard_errors": {}, "definitions": {"electron_barrier_eV": "The substrate's conduction edge less the Fermi level.", "hole_barrier_eV": "The Fermi level less the substrate's valence edge.", "work_of_separation_J_per_m2": "The energy to part the interface into two relaxed slabs, with the film still strained.", "shortest_distance_across_A": "The shortest distance between an atom of the substrate and one of the film.", "interface_dipole_eV": "How far joining raises the film's levels against the substrate's, from where a common vacuum level puts them."}, "search": ["the learned potential PET-MAD, with D3's dispersion, relaxed 32 placings, and has a work of separation of 0.42 J/m² for this one", "CaS ends, before relaxing and in one cell of its face, in CaS, CaS at 2.8 Å", "ZrSiS ends, before relaxing and in one cell of its face, in S, Zr at 0.9 Å"], "other_endings": [], "bonding": "shortest distance across 3.08 Å (S–Ca, the film's atom first); contacts within 1.17 times their covalent radii and 0.7 Å of both atoms' shortest: S–Ca 1.5 per nm² at 3.08 Å", "structure": {"cell_A": [[8.039, 0.0, 0.0], [0.0, 8.039, 0.0], [0.0, 0.0, 48.0]], "symbols": "Ca S Ca S Ca S Ca S Ca S Ca S Ca S Ca S Ca S Ca S Ca S Ca S Ca S Ca S Ca S Ca S Ca S Ca S Ca S Ca S Ca S Ca S Ca S Ca S Ca S Ca S Ca S Ca S S Zr Si Si Zr S S Zr Si Si Zr S S Zr Si Si Zr S S Zr Si Si Zr S S Zr Si Si Zr S S Zr Si Si Zr S S Zr Si Si Zr S S Zr Si Si Zr S S Zr Si Si Zr S S Zr Si Si Zr S", "substrate_atoms": 56, "positions_from_the_learned_potential_A": [[0.0, 8.04, 6.92], [2.01, 2.01, 6.84], [2.01, 2.01, 9.68], [0.0, 8.04, 9.71], [0.0, 0.0, 12.53], [2.01, 2.01, 12.53], [2.01, 2.01, 15.38], [0.0, 0.0, 15.38], [0.0, 0.0, 18.22], [2.01, 2.01, 18.22], [2.01, 2.0, 21.08], [0.0, 0.0, 21.05], [8.04, 0.0, 23.91], [1.98, 1.97, 23.86], [0.0, 4.02, 6.92], [2.01, 6.03, 6.84], [2.01, 6.03, 9.68], [0.0, 4.02, 9.71], [0.0, 4.02, 12.53], [2.01, 6.03, 12.53], [2.01, 6.03, 15.38], [0.0, 4.02, 15.38], [0.0, 4.02, 18.22], [2.01, 6.03, 18.22], [2.02, 6.03, 21.08], [8.04, 4.02, 21.04], [0.0, 4.02, 23.83], [2.05, 6.01, 23.86], [4.02, 8.04, 6.92], [6.03, 2.01, 6.84], [6.03, 2.01, 9.68], [4.02, 8.04, 9.71], [4.02, 0.0, 12.53], [6.03, 2.01, 12.53], [6.03, 2.01, 15.38], [4.02, 0.0, 15.38], [4.02, 0.0, 18.22], [6.03, 2.01, 18.22], [6.02, 2.01, 21.08], [4.02, 0.0, 21.04], [4.02, 0.01, 23.89], [5.98, 2.05, 23.86], [4.02, 4.02, 6.92], [6.03, 6.03, 6.84], [6.03, 6.03, 9.68], [4.02, 4.02, 9.71], [4.02, 4.02, 12.53], [6.03, 6.03, 12.53], [6.03, 6.03, 15.38], [4.02, 4.02, 15.38], [4.02, 4.02, 18.22], [6.03, 6.03, 18.22], [6.03, 6.04, 21.08], [4.02, 4.02, 21.05], [4.02, 4.03, 23.92], [6.06, 6.08, 23.86], [6.42, 7.24, 41.16], [0.79, 6.44, 40.23], [8.02, 0.0, 38.08], [7.22, 5.63, 38.08], [6.42, 7.24, 35.93], [0.79, 6.43, 35.07], [6.42, 7.24, 33.1], [0.79, 6.44, 32.24], [8.02, 0.0, 30.08], [7.21, 5.64, 30.09], [6.41, 7.23, 27.93], [0.74, 6.46, 27.01], [8.02, 4.03, 41.16], [2.4, 3.22, 40.23], [1.59, 4.83, 38.08], [0.79, 2.42, 38.08], [8.02, 4.02, 35.93], [2.4, 3.22, 35.07], [8.02, 4.02, 33.1], [2.4, 3.22, 32.24], [1.59, 4.84, 30.09], [0.79, 2.42, 30.09], [8.02, 4.03, 27.97], [2.41, 3.27, 27.01], [3.2, 5.63, 41.16], [5.61, 4.83, 40.23], [4.81, 6.44, 38.08], [4.0, 4.02, 38.08], [3.2, 5.63, 35.93], [5.61, 4.83, 35.07], [3.2, 5.63, 33.1], [5.61, 4.83, 32.24], [4.8, 6.43, 30.08], [4.0, 4.02, 30.08], [3.19, 5.64, 27.93], [5.59, 4.78, 27.0], [4.81, 2.42, 41.16], [7.22, 1.61, 40.23], [6.41, 3.22, 38.08], [5.61, 0.81, 38.08], [4.81, 2.41, 35.93], [7.22, 1.61, 35.07], [4.81, 2.42, 33.1], [7.22, 1.61, 32.24], [6.41, 3.21, 30.09], [5.61, 0.81, 30.08], [4.82, 2.42, 27.93], [7.27, 1.6, 27.01], [1.59, 0.81, 41.16], [4.01, 0.01, 40.23], [3.2, 1.61, 38.08], [2.4, 7.24, 38.08], [1.59, 0.81, 35.93], [4.0, 0.0, 35.07], [1.59, 0.81, 33.1], [4.0, 0.01, 32.24], [3.2, 1.61, 30.08], [2.39, 7.25, 30.08], [1.59, 0.82, 27.93], [4.0, 0.01, 26.94]], "relaxed_positions_A": [[0.0, 8.04, 6.92], [2.01, 2.01, 6.84], [2.01, 2.01, 9.68], [0.0, 8.04, 9.71], [0.0, 0.0, 12.53], [2.01, 2.01, 12.53], [2.01, 2.01, 15.38], [0.0, 0.0, 15.38], [0.0, 0.0, 18.22], [2.01, 2.01, 18.22], [2.01, 2.0, 21.06], [0.0, 0.0, 21.05], [8.04, 0.0, 23.86], [1.98, 1.97, 23.89], [0.0, 4.02, 6.92], [2.01, 6.03, 6.84], [2.01, 6.03, 9.68], [0.0, 4.02, 9.71], [0.0, 4.02, 12.53], [2.01, 6.03, 12.53], [2.01, 6.03, 15.38], [0.0, 4.02, 15.38], [0.0, 4.02, 18.22], [2.01, 6.03, 18.22], [2.02, 6.03, 21.06], [8.04, 4.02, 21.04], [0.0, 4.02, 23.79], [2.05, 6.0, 23.89], [4.02, 8.04, 6.92], [6.03, 2.01, 6.84], [6.03, 2.01, 9.68], [4.02, 8.04, 9.71], [4.02, 0.0, 12.53], [6.03, 2.01, 12.53], [6.03, 2.01, 15.38], [4.02, 0.0, 15.38], [4.02, 0.0, 18.22], [6.03, 2.01, 18.22], [6.02, 2.01, 21.06], [4.02, 0.0, 21.05], [4.02, 0.0, 23.87], [5.99, 2.04, 23.88], [4.02, 4.02, 6.92], [6.03, 6.03, 6.84], [6.03, 6.03, 9.68], [4.02, 4.02, 9.71], [4.02, 4.02, 12.53], [6.03, 6.03, 12.53], [6.03, 6.03, 15.38], [4.02, 4.02, 15.38], [4.02, 4.02, 18.22], [6.03, 6.03, 18.22], [6.03, 6.04, 21.06], [4.02, 4.02, 21.05], [4.02, 4.02, 23.86], [6.06, 6.07, 23.89], [6.41, 7.24, 41.21], [0.79, 6.44, 40.29], [8.02, 0.0, 38.13], [7.22, 5.63, 38.13], [6.41, 7.24, 35.98], [0.79, 6.43, 35.12], [6.41, 7.24, 33.15], [0.79, 6.44, 32.29], [8.02, 0.01, 30.11], [7.21, 5.63, 30.12], [6.42, 7.23, 27.96], [0.73, 6.45, 27.02], [8.02, 4.03, 41.21], [2.4, 3.22, 40.29], [1.59, 4.83, 38.13], [0.79, 2.42, 38.13], [8.02, 4.02, 35.98], [2.39, 3.22, 35.12], [8.02, 4.02, 33.15], [2.4, 3.22, 32.29], [1.59, 4.84, 30.12], [0.79, 2.42, 30.12], [8.02, 4.02, 27.99], [2.41, 3.27, 27.02], [3.2, 5.63, 41.21], [5.61, 4.83, 40.29], [4.8, 6.44, 38.13], [4.0, 4.02, 38.13], [3.2, 5.63, 35.98], [5.61, 4.83, 35.12], [3.2, 5.63, 33.15], [5.61, 4.83, 32.29], [4.8, 6.44, 30.11], [4.0, 4.03, 30.11], [3.19, 5.63, 27.95], [5.59, 4.77, 27.02], [4.81, 2.42, 41.21], [7.22, 1.61, 40.29], [6.41, 3.22, 38.13], [5.61, 0.81, 38.13], [4.81, 2.41, 35.98], [7.22, 1.61, 35.12], [4.81, 2.42, 33.15], [7.22, 1.61, 32.29], [6.41, 3.21, 30.12], [5.61, 0.8, 30.11], [4.81, 2.42, 27.96], [7.27, 1.6, 27.02], [1.59, 0.81, 41.21], [4.0, 0.01, 40.29], [3.2, 1.61, 38.13], [2.4, 7.24, 38.13], [1.59, 0.81, 35.98], [4.0, 0.0, 35.12], [1.59, 0.81, 33.15], [4.0, 0.01, 32.29], [3.2, 1.61, 30.11], [2.4, 7.25, 30.11], [1.59, 0.82, 27.96], [4.0, 0.01, 26.95]], "largest_force_eV_per_A": 0.021}, "notes_on_the_results": {"warnings": ["ZrSiS has few states at its Fermi level, which its faces, strain or doping can therefore move, and it's calculated without spin–orbit coupling."]}, "run_times": ["structure search with the learned potential PET-MAD and D3 (116 atoms): 123 s on 16 vCPUs (AMD EPYC).", "r²SCAN+rVV10 potentials and edges of a bulk crystal in our DFT code (2 atoms): 4 s on 16 vCPUs (AMD EPYC).", "HSE06 band edges of a bulk crystal in our DFT code (2 atoms): 10 s on 16 vCPUs (Intel Xeon).", "r²SCAN+rVV10 relaxation of a slab in our DFT code, 3 runs (56 to 116 atoms): 31 to 168 s each on 16 vCPUs (AMD EPYC, Intel Xeon).", "r²SCAN+rVV10 single point of a slab in our DFT code (116 atoms): 352 s on 60 vCPUs (Intel Xeon).", "r²SCAN+rVV10 single point of a slab in our DFT code, 2 runs (56 to 60 atoms): 149 to 151 s each on 16 vCPUs (Intel Xeon)."]}